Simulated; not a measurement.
{"formula": "ScHf4S8", "space_group": "R-3m", "property": "orbital make-up of the electronic states", "method": {"name": "r²SCAN, with Löwdin's projections of the states", "program": "our DFT code", "known_error": "In our tests on 61 crystals, our DFT code and VASP agreed within 0.05 eV on a centre and 1 point on a share nine times in ten, but another choice of orbitals often changes a share by 10 to 60% of itself, and typically moves a centre by 0.1 eV, or by 0.3 for an early metal's d and 0.7 for a metal's p."}, "notes": ["Our DFT code projects the states on free atoms' orbitals, made orthogonal by Löwdin's method, and our own script averages over energy, so counts and shares are approximate.", "A shell's centre is the mean energy of the middle 80% of its filled states, over all its element's atoms, and its marks are the means around their 10% and 90% points. Its count includes its share of the bonds, so a formally empty shell has one too.", "Energies are from the Fermi level, and states are counted down to −17 eV. A shell may have gaps between its marks, so its centre is a mean and needn't be a level. Weight in a distant band can pull a mark far out, and the centre too.", "Densities of states are of both spins, and are converged to about 5%, except beside narrow peaks and in dips. Those at the Fermi level are averaged over about 0.1 eV, so beside a steep edge they take in its tail.", "The rest of the states lies in shells that aren't named, such as most elements' outer s, or in no orbital, as between the atoms. Most metals' empty p shells aren't projected on, so their neighbours' counts and shares take in part of that weight.", "The d shell of Sc is wide enough to take in part of the neighbours' states, so its weight in the filled states and at the Fermi level can be too high.", "These states are calculated without spin–orbit coupling, which would split Hf 5d."], "values": {"filled_shells": {"Sc 3d": {"electrons_per_atom": 1.8, "centre_eV": null, "lower_mark_eV": null, "upper_mark_eV": -0.3}, "Hf 5d": {"electrons_per_atom": 2.8, "centre_eV": null, "lower_mark_eV": null, "upper_mark_eV": -0.6}, "S 3p": {"electrons_per_atom": 4.6, "centre_eV": -4.51, "lower_mark_eV": -6.2, "upper_mark_eV": -2.9}}, "states_at_the_fermi_level_per_eV_per_atom": 0.3, "mean_states_per_eV_per_atom_in_ranges_from_the_fermi_level": {"−1.5 to 0 eV": 0.15, "−0.3 to 0 eV": 0.3, "0 to 0.3 eV": 0.34, "0 to 1.5 eV": 0.47}, "shares_at_the_fermi_level_percent": {"Hf 5d": 62, "S 3p": 17, "Sc 3d": 15, "the rest": 7}, "states_at_the_fermi_level_per_eV_per_atom_of_its_element": {"Sc 3d": 0.61, "Hf 5d": 0.61, "S 3p": 0.082}}, "structure": {"cell": {"a": 7.188, "c": 18.139}, "sites": [["Sc", "3a", 0, 0, 0], ["Hf", "3b", 0, 0, 0.5], ["Hf", "9d", 0.5, 0, 0.5], ["S", "6c", 0, 0, 0.2465], ["S", "18h", 0.1653, 0.8347, 0.5834]], "relaxed_in": "r²SCAN", "starting_structure": "a guess, made by putting other elements into another crystal's structure, and relaxing or resizing it with learned potentials"}, "ground_state": {"method": "r²SCAN", "program": "our DFT code", "energy_above_hull_meV_per_atom": 0, "magnetic_order": "none"}, "notes_on_the_results": {"notes": ["Part of Sc 3d lies far down, among the s bands, which pull its lower mark down to −10.0 eV, and can pull its centre too, which comes out at −3.87 eV, so neither is given as a value.", "Part of Hf 5d lies far down, among the s bands, which pull its lower mark down to −12.4 eV, and can pull its centre too, which comes out at −4.94 eV, so neither is given as a value.", "Within 1.5 eV of the Fermi level the density of states, per eV and atom and averaged over about 0.1 eV, is highest (0.84) at the upper end of that range. Unaveraged, it is under 0.002, as in a gap or a very light band, from about −1.97 to −1.27 eV."]}, "run_times": {"this_property": ["Our DFT code, r²SCAN single point with density of states (13 atoms, 6×6×6 k-mesh, 11×11×11 k-mesh for the density of states): 25 s on 16 vCPUs (AMD EPYC)."]}}